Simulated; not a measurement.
{"formula": "Sr4GaNbO8", "space_group": "P2_1/c", "property": "Bader charges", "method": {"name": "r²SCAN, with Bader's analysis of the density", "program": "our DFT code", "known_error": "In our tests on over 100 crystals, our DFT code's and VASP's mean charges of an element differed by 0.01 e in the median, and by about 0.3 e at most, in perchlorates, where our DFT code's match a calculation with all the electrons."}, "notes": ["Sites are numbered by element in the order of the structure's list, and are given only where an element's atoms differ by 0.05 e or more.", "A Bader charge is not an oxidation state: in a salt it's usually smaller, and in an alloy it also counts how the atoms share the space.", "Our own script averages the atoms' charges, and gives any maximum of the density on a bond between two like atoms of a non-metal or metalloid to those atoms.", "The remaining notes are on the crystal's structure and ground state.", "In a wide-gap oxide of Ti, V, Nb, Ta, Mo or W, the gap in r²SCAN is typically 0 to 15% below the measured edge of absorption, by our tests."], "structure": {"cell": {"a": 7.213, "b": 5.822, "c": 19.943, "beta": 97.84}, "sites": [["Sr", "4e", 0.0025, 0.2488, 0.3629], ["Sr", "4e", 0.2054, 0.2224, 0.0468], ["Sr", "4e", 0.3591, 0.7156, 0.29], ["Sr", "4e", 0.4722, 0.7473, 0.0993], ["Ga", "4e", 0.2383, 0.7174, 0.9436], ["Nb", "4e", 0.1612, 0.2374, 0.2116], ["O", "4e", 0.0061, -0.0025, 0.2568], ["O", "4e", 0.0463, 0.6981, 0.373], ["O", "4e", 0.1601, 0.6997, 0.5252], ["O", "4e", 0.2538, 0.0979, 0.443], ["O", "4e", 0.2853, 0.0331, 0.6634], ["O", "4e", 0.2995, 0.5113, 0.6805], ["O", "4e", 0.3178, 0.2218, 0.7951], ["O", "4e", 0.4513, 0.6603, 0.4186]], "relaxed_in": "r²SCAN", "starting_structure": "a guess, made by putting other elements into another crystal's structure, and relaxing or resizing it with learned potentials"}, "values": {"mean_charges_e": {"Sr": 1.61, "Ga": 1.83, "Nb": 2.81, "O": -1.39}, "charges_of_unlike_sites_e": {"O1": -1.38, "O2": -1.41, "O3": -1.44, "O4": -1.44, "O5": -1.35, "O6": -1.33, "O7": -1.32, "O8": -1.43}, "mean_basin_volumes_Å3": {"Sr": 16.9, "Ga": 9.2, "Nb": 8.8, "O": 15.2}}, "ground_state": {"method": "r²SCAN", "program": "our DFT code", "energy_above_hull_meV_per_atom": 0, "magnetic_order": "none"}, "run_times": {"this_property": ["Our DFT code, r²SCAN single point with Bader charges (56 atoms, 50 k-points): 33 s on 16 vCPUs (AMD EPYC)."]}}